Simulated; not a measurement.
{"formula": "CsAlP2O7", "space_group": "P2_1/c", "property": "orbital make-up of the electronic states", "method": {"name": "r²SCAN, with Löwdin's projections of the states", "program": "our DFT code", "known_error": "In our tests on 61 crystals, our DFT code and VASP agreed within 0.05 eV on a centre and 1 point on a share nine times in ten, but another choice of orbitals often changes a share by 10 to 60% of itself, and typically moves a centre by 0.1 eV, or by 0.3 for an early metal's d and 0.7 for a metal's p."}, "notes": ["Our DFT code projects the states on free atoms' orbitals, made orthogonal by Löwdin's method, and our own script averages over energy, so counts and shares are approximate.", "A shell's centre is the mean energy of the middle 80% of its filled states, over all its element's atoms, and its marks are the means around their 10% and 90% points. Its count includes its share of the bonds, so a formally empty shell has one too.", "What a shell has below the lowest energy that is counted, as in the 2s bands of N, O and F, is left out, so its count can be short.", "Energies are from the valence-band top, and states are counted down to −12 eV, or −17 for Cs 5p. A shell may have gaps between its marks, so its centre is a mean and needn't be a level. Weight in a distant band can pull a mark far out, and the centre too.", "The shares of the highest filled and the lowest empty state are means over any states that are degenerate with them. Those within 0.3 eV can differ, since a flatter band nearby can outweigh that state.", "The empty d shell of Cs isn't projected on, so the other atoms' shares take in part of that weight.", "These states are calculated without spin–orbit coupling, which would split Cs 5p.", "The remaining notes are on the crystal's structure and ground state.", "The gap in r²SCAN is typically 20 to 30% too narrow, by our tests."], "caution": "Some of these results are doubtful; see the notes after them.", "structure": {"cell": {"a": 7.705, "b": 9.641, "c": 8.3, "beta": 104.89}, "sites": [["Cs", "4e", 0.2469, 0.2477, 0.0022], ["Al", "4e", 0.2495, 0.5995, 0.2505], ["P", "4e", 0.103, 0.6082, 0.8283], ["P", "4e", 0.3999, 0.6099, 0.6726], ["O", "4e", 0.071, 0.0344, 0.753], ["O", "4e", 0.0877, 0.7585, 0.771], ["O", "4e", 0.1645, 0.5905, 0.0138], ["O", "4e", 0.2535, 0.5344, 0.7525], ["O", "4e", 0.3344, 0.5914, 0.4873], ["O", "4e", 0.4241, 0.0378, 0.749], ["O", "4e", 0.4138, 0.7396, 0.2292]], "relaxed_in": "r²SCAN", "starting_structure": "a guess, made by putting other elements into another crystal's structure, and relaxing or resizing it with learned potentials"}, "values": {"filled_shells": {"Cs 5p": {"electrons_per_atom": 5.9, "centre_eV": -5.91, "lower_mark_eV": -6.5, "upper_mark_eV": -4.2}, "Al 3p": {"electrons_per_atom": 0.8, "centre_eV": -5.79, "lower_mark_eV": -8.0, "upper_mark_eV": -2.8}, "P 3p": {"electrons_per_atom": 1.1, "centre_eV": -5.51, "lower_mark_eV": -8.6, "upper_mark_eV": -2.2}, "O 2p": {"electrons_per_atom": 5.1, "centre_eV": -3.02, "lower_mark_eV": -7.1, "upper_mark_eV": -0.6}}, "shares_within_0.3_eV_of_the_valence_band_top_percent": {"O 2p": 98, "the rest": 2}, "shares_within_0.3_eV_of_the_conduction_band_bottom_percent": {"O 2p": 3, "Al 3p": 1, "the rest": 97}, "shares_of_the_highest_filled_state_percent": {"O 2p": 98, "the rest": 1}, "shares_of_the_lowest_empty_state_percent": {"O 2p": 1, "the rest": 99}}, "ground_state": {"method": "r²SCAN", "program": "our DFT code", "energy_above_hull_meV_per_atom": 0, "magnetic_order": "none"}, "notes_on_the_results": {"notes": ["The highest energy at which Cs 5p holds most of the states is −5.81 eV, with no empty range between that and the next filled states.", "The rest of the states lies in shells that aren't named, such as most elements' outer s, or in no orbital, as between the atoms. At the conduction-band bottom it is so large that the named shells are a poor description. Most metals' empty p shells aren't projected on, so their neighbours' counts and shares take in part of that weight.", "The remaining notes are on the crystal's structure and ground state.", "The crystal's relaxation moved far from the starting structure."]}, "run_times": {"this_property": ["Our DFT code, r²SCAN single point with density of states (44 atoms, 36 k-points, 336-point k-mesh for the density of states): 2.2 min on 16 vCPUs (Intel Xeon)."]}}